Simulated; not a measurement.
{"property": "nucleation of a metal on a surface: a small cluster, flat against heaped", "metal": "Ag", "atoms": 2, "substrate": "bare TaC(100)", "series": ["Ag clusters on bare TaC(100), by the number of atoms", "Clusters of 2 atoms on bare TaC(100), by the metal", "Clusters of 2 Ag atoms, by the substrate"], "slab": "The slab was cut from the bulk crystal, with 4 atomic layers. The lowest 2 are held at the bulk's places. Its cell has 104 atoms. ", "method": "Plane-wave PAW DFT, with a dipole correction, a 3×3 k-mesh and 0.15 eV of Gaussian smearing, from which the energies are extrapolated to none. r²SCAN+rVV10 (cutoff 450 eV) chose the structures. RPBE (420 eV) and PBEsol (420 eV) relaxed those again wherever they give a value, with no wider search. All are on r²SCAN+rVV10's lattice. In the DFT code each final energy had a search for lower electronic states with collinear spins, which doesn't try every magnetic order. There is no spin–orbit, zero-point or thermal term, and no vibrations were calculated. The free atom is in each method's lowest state, which needn't be the real atom's.", "search": "The learned potentials PET-MAD-S v1.6.0 and PET-OMat-S v1.0.0 (with D3) and a third one relaxed 350 random, grown and altered starts, and any that split or came within 4.3 Å of its periodic image was dropped. r²SCAN+rVV10 at 450 eV on a 2×2 k-mesh shifted off Γ began to relax 10 of their low structures, and went on with 6, of which 3 had the full settings. A potential also chose some of the relaxations' steps, but every structure here ends on DFT's own forces (at most 0.06 eV/Å, or 0.08 in the other relaxed methods).", "definitions": "A cluster is heaped if an atom sits on top of others, or stands over 1.2 Å above one and clearly further from the slab, so an upright one counts. Any other is called flat, and can be tilted, puckered or even three-dimensional. Either may be a saddle. One under which a bond of the slab has parted counts apart, as reacted. Reactions, alloying and defects weren't searched for. But for their difference, the energies are of the lower of flat and heaped, and a positive binding is a gain.", "known_errors": "This method missed our own marks against measurements. In r²SCAN+rVV10, dimers' binding on metals had a median error of 47% (0.09 eV; always guessing the measured median gives 34%), too strong in 6 of 14, with the right sign in 10 of 11 changes over 0.1 eV. Lone atoms' binding, nearly all on metals, had a median error of 26% (0.53 eV; always guessing the measured median gives 15%), too strong in 21 of 26, with the right sign in 48 of 62 changes over 0.1 eV. Whether the flat cluster of six is the lower gave the observed wetting in 50 of 59 pairs, and wrongly said 'wets' in 9 and 'does not wet' in 0, while guessing that metals alone are wetted gets 50. No nitride, silica or passivated face was among these. A search of twice the effort from another seed, on 25 random pairs of this sort, ended over 0.1 eV lower for 8 of 129 structures and as much higher for 1 (by at most 1.2 eV, or 11% of that one's binding against free atoms). It found 6 forms that the first hadn't, and missed 3. With a denser mesh (and a metal one layer thicker) or a wider sheet, the binding per atom of 12 clusters of four against free atoms moved by at most 0.09 eV (2%). Heaped less flat moved by at most 0.11 eV (10% of its mean size), but for one case whose new search missed the lowest heap, by 2.0 eV.", "energies_eV": {"heaped less flat, for the whole cluster (positive if flat is lower)": {"r²SCAN+rVV10": 0.63, "RPBE": 0.2, "PBEsol": 0.57}, "binding per atom, against lone adatoms": {"r²SCAN+rVV10": 0.26, "RPBE": 0.13, "PBEsol": 0.27}, "binding of the last atom, against a lone adatom": {"r²SCAN+rVV10": 0.53, "RPBE": 0.26, "PBEsol": 0.54}, "energy per atom over the bulk metal": {"r²SCAN+rVV10": 1.09, "RPBE": 0.72, "PBEsol": 1.0}, "binding per atom, against free atoms": {"r²SCAN+rVV10": 2.08, "RPBE": 1.29, "PBEsol": 2.09}}, "agreement_on_the_sign": {"heaped less flat, for the whole cluster (positive if flat is lower)": "all 3 methods agree", "binding per atom, against lone adatoms": "all 3 methods agree"}, "structures_in_r²SCAN+rVV10": {"surface_cell_ang": [[11.35, 0.0], [0.0, 11.35]], "flat": {"shape": "a line", "raised_atoms": 0, "distances_between_neighbours_ang": [2.71], "each_atom's_nearest_in_the_slab_ang": ["C 2.46, Ta 2.79", "C 2.46, Ta 2.79"], "heights_over_the_clean_slab's_highest_atom_but_H_ang": [2.26, 2.26], "largest_move_of_a_slab_atom_but_H_ang": 0.06, "bader_charge_e": -0.12, "atoms'_Hirshfeld_moments_muB": [0.0, 0.0], "moment_of_the_cell_muB": 0.0, "work_function_eV": 3.69, "binding_within_the_cluster_lifted_off_and_frozen_eV": 1.68, "binding_of_that_frozen_cluster_to_the_slab_eV": 2.49, "distance_to_its_periodic_image_ang": 8.7, "atoms_from_its_middle_ang": ["Ag 1.33 0.27 0.00", "Ag -1.33 -0.27 0.00"], "nearest_slab_atoms_ang": ["C 2.11 0.93 -2.23", "C -2.31 0.05 -2.23", "Ta -0.10 0.50 -2.39", "Ta 2.54 -1.29 -2.41", "Ta -1.85 -2.16 -2.41", "C 0.34 -1.73 -2.31"]}, "heaped": {"shape": "a line", "raised_atoms": 1, "distances_between_neighbours_ang": [2.54], "each_atom's_nearest_in_the_slab_ang": ["C 4.69", "C 2.16"], "heights_over_the_clean_slab's_highest_atom_but_H_ang": [4.62, 2.09], "largest_move_of_a_slab_atom_but_H_ang": 0.07, "bader_charge_e": -0.2, "atoms'_Hirshfeld_moments_muB": [0.0, 0.0], "moment_of_the_cell_muB": 0.0, "work_function_eV": 3.89, "binding_within_the_cluster_lifted_off_and_frozen_eV": 1.78, "binding_of_that_frozen_cluster_to_the_slab_eV": 1.76, "distance_to_its_periodic_image_ang": 11.4, "atoms_from_its_middle_ang": ["Ag 0.09 0.02 1.27", "Ag -0.09 -0.02 -1.27"], "nearest_slab_atoms_ang": ["C -0.15 -0.03 -3.42", "Ta 2.07 0.41 -3.52", "Ta -0.59 2.18 -3.52", "Ta 0.30 -2.24 -3.52", "Ta -2.36 -0.47 -3.52"]}}, "lone_adatom": {"binding_against_the_free_atom_eV": {"r²SCAN+rVV10": 1.82, "RPBE": 1.16, "PBEsol": 1.82}, "in_r²SCAN+rVV10": {"each_atom's_nearest_in_the_slab_ang": ["C 2.84, C 2.84, Ta 2.87, Ta 2.87"], "heights_over_the_clean_slab's_highest_atom_but_H_ang": [2.29], "largest_move_of_a_slab_atom_but_H_ang": 0.07, "bader_charge_e": -0.22, "atoms'_Hirshfeld_moments_muB": [0.0], "moment_of_the_cell_muB": 0.0, "work_function_eV": 3.72}}, "free_atom's_unpaired_electrons": {"r²SCAN+rVV10": 1.0, "RPBE": 1.0, "PBEsol": 1.0}, "bulk_metal_cohesive_energy_eV": {"r²SCAN+rVV10": 3.17, "RPBE": 2.02, "PBEsol": 3.09}, "clean_slab_in_r²SCAN+rVV10": {"work_function_eV": 3.57}, "run_times": ["relaxations with a learned potential, and not DFT, 5 runs (105 to 106 atoms): 1 to 5 s each on one shared H100.", "search for a cluster's structures on the learned potential PET-MAD-S v1.6.0, 2 runs (105 to 106 atoms): 90 to 393 s each on 8 vCPUs (AMD EPYC, Intel Xeon).", "search for a cluster's structures on the learned potential PET-OMat-S v1.0.0, 2 runs (105 to 106 atoms): 177 to 277 s each on 8 vCPUs (AMD EPYC).", "r²SCAN+rVV10 points of a first look at a cluster, in the DFT code, 3 runs (105 to 106 atoms): 119 to 444 s each on 8 vCPUs (AMD EPYC, AMD EPYC 9755, Intel Xeon).", "r²SCAN+rVV10 points of a first look at a cluster (first steps chosen on PET-MAD-S v1.6.0, corrected to them), in the DFT code, 6 runs (105 to 106 atoms): 193 to 525 s each on 8 vCPUs (AMD EPYC 9755, Intel Xeon).", "r²SCAN+rVV10 points of a first look at a cluster (first steps chosen on PET-OMat-S v1.0.0, corrected to them), in the DFT code, 8 runs (105 to 106 atoms): 171 to 572 s each on 8 vCPUs (AMD EPYC 9755, Intel Xeon).", "r²SCAN+rVV10 points that relax a cluster (first steps chosen on PET-OMat-S v1.0.0, corrected to them), in the DFT code, 2 runs (105 to 106 atoms): 535 to 1,184 s each on 8 vCPUs (AMD EPYC 9755, Intel Xeon).", "r²SCAN+rVV10 points that relax a cluster, with the search for lower states, in the DFT code (106 atoms): 886 s on 32 vCPUs (Intel Xeon).", "r²SCAN+rVV10 points that relax a cluster, with the search for lower states (first steps chosen on PET-OMat-S v1.0.0, corrected to them), in the DFT code, 3 runs (105 to 106 atoms): 875 to 1,916 s each on 32 vCPUs (AMD EPYC 9755, Intel Xeon).", "RPBE points that relax a cluster, with the search for lower states (first steps chosen on PET-OMat-S v1.0.0, corrected to them), in the DFT code, 3 runs (105 to 106 atoms): 374 to 1,212 s each on 32 vCPUs (AMD EPYC, Intel Xeon).", "PBEsol points that relax a cluster, with the search for lower states (first steps chosen on PET-OMat-S v1.0.0, corrected to them), in the DFT code, 3 runs (105 to 106 atoms): 352 to 1,444 s each on 32 vCPUs (Intel Xeon).", "r²SCAN+rVV10 single points of a cluster lifted off its slab, with the search for lower states, in the DFT code, 2 runs (2 atoms): 31 to 44 s each on 8 vCPUs (AMD EPYC).", "r²SCAN+rVV10 relaxation of a clean slab (104 atoms): 1,177 s on 16 vCPUs (AMD EPYC).", "test of whether clusters break a slab's bonds, on the learned potential PET-MAD-S v1.6.0 (108 atoms): 121 s on 4 vCPUs (AMD EPYC).", "test of whether clusters break a slab's bonds, on the learned potential PET-OMat-S v1.0.0 (108 atoms): 94 s on 4 vCPUs (AMD EPYC).", "drawing of a cluster's random starts, 14 runs (105 to 110 atoms): 3 to 4 s each on 4 vCPUs (AMD EPYC, Intel Xeon).", "r²SCAN+rVV10 points that relax a cluster (first steps chosen on PET-MAD-S v1.6.0, corrected to them), in the DFT code, 2 runs (105 atoms): 283 to 484 s each on 8 vCPUs (AMD EPYC 9755).", "RPBE relaxation of a clean slab, 2 runs (104 atoms): 43 to 928 s each on 16 vCPUs (AMD EPYC, Intel Xeon).", "PBEsol relaxation of a clean slab, 2 runs (104 atoms): 40 to 689 s each on 16 vCPUs (AMD EPYC, Intel Xeon).", "r²SCAN+rVV10 single point of a clean slab, with the search for lower states, in the DFT code (104 atoms): 771 s on 16 vCPUs (AMD EPYC).", "r²SCAN+rVV10 states of a free atom in the DFT code (1 atoms): 28 s on 8 vCPUs (AMD EPYC).", "r²SCAN+rVV10 relaxation of a bulk metal in the DFT code (1 atoms): 8 s on 8 vCPUs (AMD EPYC).", "RPBE single point of a clean slab, with the search for lower states, in the DFT code (104 atoms): 477 s on 16 vCPUs (AMD EPYC).", "RPBE states of a free atom in the DFT code (1 atoms): 10 s on 8 vCPUs (AMD EPYC).", "RPBE relaxation of a bulk metal in the DFT code (1 atoms): 8 s on 8 vCPUs (AMD EPYC).", "PBEsol single point of a clean slab, with the search for lower states, in the DFT code (104 atoms): 476 s on 16 vCPUs (AMD EPYC).", "PBEsol states of a free atom in the DFT code (1 atoms): 9 s on 8 vCPUs (AMD EPYC).", "PBEsol relaxation of a bulk metal in the DFT code (1 atoms): 8 s on 8 vCPUs (AMD EPYC)."]}